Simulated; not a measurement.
{"material": "C2/c LuNbO₄(110) on Pbam Bi₂Al₄O₉(010)", "family": "junctions of semiconductors and insulators", "design": {"substrate": "Bi2Al4O9", "film": "LuNbO4", "fit": 1}, "method": "One abrupt interface between two stoichiometric slabs in vacuum, at 0 K, with the film strained to the substrate. Indices are on the axes of each space group's standard setting. Each crystal was relaxed beforehand in r²SCAN+rVV10 in VASP. The learned potential PET-MAD ranked its faces and endings, and with D3 chose the arrangement, and but for magnetic metals and some other magnets set the film's thinning and inner displacements and each slab's far face, which DFT holds as they are. r²SCAN+rVV10 in our DFT code (PAW, 480 eV, dipole correction) relaxed up to 6 Å on each side of the interface, and the same atoms of each slab alone, for up to three pairs of endings. The values are those of the pair with the highest work of separation less the cost of its two cuts, which is the potential's less what the bare slabs gain in DFT. Band edges are those of the unstrained bulk crystals in HSE06, plus any spin–orbit shift from r²SCAN in VASP, lined up by the atoms' potentials in each slab's middle, and followed to the interface along any field there.", "check_against_measurements": {"summary": "The valence offsets were compared with published measurements on 103 pairs, whatever face was measured, and the conduction offsets on 40, many of them derived from measured gaps. They were 0.91 and 0.93 eV off (root mean square). Half of the valence offsets were within 0.38 eV, but 19 missed by over 1 eV, and the worst by 3.9 eV. Sorted afterwards, those with a face that is said to be made neutral by a partly filled plane, or with a warning of a field, did no better than predicting no change, and those with a gap of over 6 eV were about 1.2 eV off. The work and the dipole are unchecked. About a fifth of the library was added after this comparison: most of its magnets, ordered alloys and semimetals, every crystal of over 24 atoms, and those with Pr, Nd or a noble gas.", "properties": {"valence offset": {"bar": "missed, with a mean error in a change of 0.92 eV, against a bar of 0.35 and 1.76 for predicting no change", "least_change_taken_as_resolved": "0.95 eV"}, "conduction offset": {"bar": "missed, with a mean error in a change of 0.70 eV, against a bar of 0.35 and 1.42 for predicting no change", "least_change_taken_as_resolved": "0.95 eV"}}}, "known_limit": "Where our DFT code holds a lanthanide's 4f shell in the core, it uses pslibrary's PAW files with an added f projector. That projector was set by agreement with VASP, so a repeat in VASP isn't wholly independent.", "warnings": ["The 4f electrons of Lu are held in the core, as for a trivalent atom, by pslibrary's PAW files with an added f projector that was set by agreement with VASP.", "Only those faces of Bi₂Al₄O₉ that have small cells were tried, so it may have one of lower energy.", "Nothing tests how far the two crystals would react in time, or whether this interface could be grown. Other faces, endings or oxygen contents can give very different values."], "caution": "Some of these results are doubtful; see the notes after them.", "substrate": {"formula": "Bi2Al4O9", "space_group": "Pbam", "lattice_lengths_A": [7.695, 8.102, 5.677], "face": "(010)", "cells_in_the_ending": 1, "outer_planes_before_relaxing": "Bi, O₂ at 0.3 Å, Al at 1.4 Å, O₂ at 2.1 Å", "on_the_relaxed_bare_face": "each element's outermost atom lies at a depth of 0.0 Å for Bi, 0.3 Å for O and 1.5 Å for Al", "hse06_gap_eV": 3.86, "r2scan_rvv10_gap_without_spin_orbit_coupling_eV": 3.17, "spin_orbit_coupling_included": true, "bare_ionisation_energy_eV": 6.43, "bare_electron_affinity_eV": 2.57}, "film": {"formula": "LuNbO4", "space_group": "C2/c", "lattice_lengths_A": [6.954, 10.71, 5.019], "face": "(110)", "cells_in_the_ending": 1, "outer_planes_before_relaxing": "LuO, O₂ at 0.6 Å, Nb at 1.3 Å, O at 1.6 Å", "on_the_relaxed_bare_face": "each element's outermost atom lies at a depth of 0.0 Å for O, 0.6 Å for Lu and 1.3 Å for Nb", "note": "The lattice lengths are the unstrained crystal's, and the bare levels the strained film's.", "hse06_gap_eV": 5.2, "r2scan_rvv10_gap_without_spin_orbit_coupling_eV": 4.1, "spin_orbit_coupling_included": true, "bare_ionisation_energy_eV": 6.64, "bare_electron_affinity_eV": 1.43}, "fit": "3 cells of LuNbO₄(110) on 2 of Bi₂Al₄O₉(010), with [1-14] along [101], in 87.4 Å² and 294 atoms; the film is strained by +2.5% and −4.8% in the plane and +1.2% along its normal", "values": {"valence_offset_eV": -0.38, "conduction_offset_eV": 0.97, "work_of_separation_J_per_m2": 0.78, "shortest_distance_across_A": 2.24, "interface_dipole_eV": -0.17, "alignment": "straddling (type I), with the lower conduction edge in Bi₂Al₄O₉ and the higher valence edge in Bi₂Al₄O₉"}, "standard_errors": {}, "definitions": {"valence_offset_eV": "The film's valence edge less the substrate's.", "conduction_offset_eV": "The film's conduction edge less the substrate's.", "work_of_separation_J_per_m2": "The energy to part the interface into two relaxed slabs, with the film still strained.", "shortest_distance_across_A": "The shortest distance between an atom of the substrate and one of the film.", "interface_dipole_eV": "How far joining raises the film's levels against the substrate's, from where a common vacuum level puts them."}, "search": ["the learned potential PET-MAD, with D3's dispersion, relaxed 32 placings, and has a work of separation of 0.78 J/m² for this one", "Bi₂Al₄O₉ ends, before relaxing and in one cell of its face, in Bi, O₂ at 0.3 Å, Al at 1.4 Å, O₂ at 2.1 Å", "LuNbO₄ ends, before relaxing and in one cell of its face, in LuO, O₂ at 0.6 Å, Nb at 1.3 Å, O at 1.6 Å"], "other_endings": [], "bonding": "shortest distance across 2.24 Å (Lu–O, the film's atom first); contacts within 1.17 times their covalent radii and 0.7 Å of both atoms' shortest: Lu–O 3.4 per nm² at 2.24–2.38 Å, O–Bi 3.4 per nm² at 2.41–2.50 Å", "structure": {"cell_A": [[5.677, 7.695, 0.0], [-5.677, 7.695, 0.0], [0.0, 0.0, 56.0]], "symbols": "Bi O O Al O O Al Al O O O Al Bi O O O O Bi Al O O Al Al O O O Al Bi O O O O Bi Al O O Al Al O O O Al Bi O O O O Bi Al O O Al Al O O O Al Bi O O O O Bi Al O O Al Al O O O Al O O Bi Bi O O Al O O Al Al O O O Al Bi O O O O Bi Al O O Al Al O O O Al Bi O O O O Bi Al O O Al Al O O O Al Bi O O O O Bi Al O O Al Al O O O Al Bi O O O O Bi Al O O Al Al O O O Al O O Bi O Lu O O Nb O O Nb O O Lu O O Lu O O Nb O O Nb O O Lu O O Lu O O Nb O O Nb O O Lu O O Lu O O Nb O O Nb O O Lu O O Lu O O Nb O O Nb O O Lu O O Lu O O Nb O O Nb O O Lu O O Lu O O Nb O O Nb O O Lu O O Lu O O Nb O O Nb O O Lu O O Lu O O Nb O O Nb O O Lu O O Lu O O Nb O O Nb O O Lu O O Lu O O Nb O O Nb O O Lu O O Lu O O Nb O O Nb O O Lu O", "substrate_atoms": 150, "positions_from_the_learned_potential_A": [[-0.1, 1.95, 7.44], [1.67, 2.85, 7.69], [-1.24, 10.87, 8.61], [-2.86, 10.31, 8.97], [-2.79, 8.52, 9.26], [0.07, 0.73, 9.2], [-1.41, 7.64, 10.13], [-4.19, 7.62, 10.13], [2.35, 3.44, 10.44], [0.03, 6.53, 10.59], [2.86, 6.43, 10.5], [2.77, 4.88, 11.34], [0.13, 2.69, 11.33], [-4.23, 8.62, 11.68], [-1.41, 8.63, 11.67], [-1.45, 12.48, 12.37], [1.39, 4.86, 12.46], [-0.06, 6.42, 12.73], [-2.81, 8.85, 12.76], [-2.85, 10.48, 13.38], [0.0, 2.75, 13.52], [1.48, 3.85, 14.07], [-1.48, 11.54, 14.07], [-2.84, 7.7, 14.07], [0.0, 4.95, 14.62], [2.84, 4.91, 14.78], [2.84, 6.55, 15.38], [-0.0, 1.28, 15.41], [1.42, 2.87, 15.74], [-1.42, 10.57, 15.74], [4.26, 6.72, 16.45], [1.42, 6.72, 16.45], [0.0, 5.13, 16.78], [-2.84, 10.4, 16.81], [-2.84, 8.75, 17.42], [0.0, 1.1, 17.57], [-1.48, 7.7, 18.12], [-4.2, 7.7, 18.12], [2.84, 3.85, 18.12], [-0.0, 6.59, 18.68], [2.84, 6.64, 18.83], [2.84, 4.99, 19.43], [-0.0, 2.56, 19.46], [-4.26, 8.67, 19.79], [-1.42, 8.67, 19.79], [-1.42, 12.52, 20.5], [1.42, 4.82, 20.5], [-0.0, 6.41, 20.83], [-2.84, 8.84, 20.86], [-2.84, 10.49, 21.47], [0.0, 2.75, 21.62], [1.48, 3.85, 22.17], [-1.48, 11.54, 22.17], [-2.84, 7.7, 22.17], [0.0, 4.94, 22.76], [2.84, 4.9, 22.86], [2.88, 6.54, 23.46], [-0.01, 1.33, 23.6], [1.43, 2.91, 23.9], [-1.45, 10.59, 23.87], [4.27, 6.75, 24.54], [1.46, 6.75, 24.52], [0.07, 5.05, 24.93], [-2.83, 10.5, 25.02], [-2.83, 8.86, 25.74], [0.04, 1.1, 25.77], [-1.42, 7.72, 26.05], [-4.21, 7.65, 26.13], [2.79, 4.11, 26.18], [0.07, 6.86, 26.8], [2.87, 6.87, 26.99], [2.83, 5.17, 27.56], [-1.64, 12.64, 28.86], [1.53, 5.2, 28.77], [-0.39, 5.97, 28.7], [-0.1, 9.65, 7.44], [1.67, 10.55, 7.69], [-1.24, 3.17, 8.61], [2.82, 10.31, 8.97], [2.89, 8.52, 9.26], [0.07, 8.43, 9.2], [4.26, 7.64, 10.13], [1.49, 7.62, 10.13], [2.35, 11.14, 10.44], [0.03, 14.23, 10.59], [-2.81, 6.43, 10.5], [-2.91, 4.88, 11.34], [0.13, 10.38, 11.33], [1.45, 8.62, 11.68], [4.27, 8.63, 11.67], [-1.45, 4.78, 12.37], [1.39, 12.55, 12.46], [-0.06, 14.11, 12.73], [2.87, 8.85, 12.76], [2.83, 10.48, 13.38], [-0.0, 10.44, 13.52], [1.48, 11.54, 14.07], [-1.48, 3.85, 14.07], [2.84, 7.7, 14.07], [0.0, 12.64, 14.62], [-2.84, 4.91, 14.78], [-2.84, 6.55, 15.38], [0.0, 8.98, 15.41], [1.42, 10.57, 15.74], [-1.42, 2.87, 15.74], [-1.42, 6.72, 16.45], [-4.26, 6.72, 16.45], [-0.0, 12.83, 16.78], [2.84, 10.4, 16.81], [2.84, 8.75, 17.42], [0.0, 8.8, 17.57], [4.2, 7.7, 18.12], [1.48, 7.7, 18.12], [-2.84, 3.85, 18.12], [0.0, 14.29, 18.68], [-2.84, 6.64, 18.83], [-2.84, 4.99, 19.43], [0.0, 10.26, 19.46], [1.42, 8.67, 19.79], [4.26, 8.67, 19.79], [-1.42, 4.82, 20.5], [1.42, 12.52, 20.5], [0.0, 14.11, 20.83], [2.84, 8.84, 20.86], [2.84, 10.49, 21.47], [-0.0, 10.44, 21.62], [1.48, 11.54, 22.17], [-1.48, 3.85, 22.17], [2.84, 7.7, 22.17], [0.02, 12.63, 22.76], [-2.85, 4.89, 22.86], [-2.84, 6.52, 23.46], [-0.06, 8.98, 23.47], [1.4, 10.48, 23.74], [-1.43, 2.94, 23.91], [-1.44, 6.68, 24.56], [-4.23, 6.72, 24.55], [0.07, 12.7, 24.93], [2.75, 10.47, 24.88], [2.88, 8.92, 25.7], [0.01, 8.87, 25.62], [4.27, 7.67, 26.11], [1.49, 7.76, 26.05], [2.28, 11.88, 25.81], [0.05, 14.36, 26.91], [-2.81, 6.77, 27.05], [-2.83, 4.93, 27.26], [-1.16, 4.49, 27.48], [1.93, 12.16, 28.7], [0.23, 13.57, 29.1], [1.66, 10.91, 48.56], [3.21, 7.2, 47.99], [-0.51, 13.99, 47.9], [-0.98, 11.34, 47.58], [-4.88, 7.46, 47.21], [2.06, 8.61, 46.86], [3.08, 6.08, 46.25], [-1.21, 12.48, 46.08], [0.56, 11.1, 45.58], [-0.01, 13.65, 45.2], [1.95, 7.53, 44.76], [-1.89, 11.35, 44.75], [3.46, 6.31, 43.61], [5.29, 7.57, 43.6], [1.6, 9.14, 43.14], [1.03, 11.73, 42.85], [2.91, 5.11, 42.32], [-1.45, 11.52, 42.0], [-0.57, 14.11, 41.62], [0.75, 12.82, 41.31], [2.63, 6.2, 40.77], [2.07, 8.79, 40.5], [4.07, 7.79, 40.06], [0.22, 11.65, 39.97], [-0.1, 14.26, 38.96], [1.73, 5.29, 38.87], [-1.95, 11.99, 38.44], [3.16, 6.88, 38.16], [-0.63, 13.09, 37.62], [0.69, 11.8, 37.31], [1.57, 9.26, 36.93], [2.89, 7.98, 36.61], [4.77, 6.49, 36.08], [-1.48, 11.65, 35.81], [0.5, 10.64, 35.32], [2.34, 6.79, 35.3], [2.02, 4.28, 34.25], [3.82, 5.58, 34.12], [0.11, 12.27, 33.75], [5.24, 7.14, 33.37], [1.33, 13.42, 32.9], [2.78, 7.05, 32.57], [-1.96, 12.12, 32.07], [-0.72, 10.71, 31.73], [-4.54, 6.85, 31.36], [0.51, 12.03, 31.01], [2.64, 5.72, 30.65], [4.24, 7.31, 30.4], [1.66, 5.78, 48.56], [-2.47, 9.77, 47.99], [-0.51, 8.86, 47.9], [-0.98, 6.21, 47.58], [0.8, 10.02, 47.21], [2.06, 3.48, 46.86], [-2.6, 8.64, 46.25], [-1.21, 7.35, 46.08], [0.56, 5.97, 45.58], [-0.01, 8.52, 45.2], [-3.73, 10.09, 44.76], [-1.89, 6.22, 44.75], [-2.22, 8.88, 43.61], [-0.38, 10.13, 43.6], [1.6, 4.01, 43.14], [1.03, 6.6, 42.85], [-2.77, 7.67, 42.32], [-1.45, 6.39, 42.0], [-0.57, 8.98, 41.62], [0.75, 7.69, 41.31], [-3.04, 8.77, 40.77], [2.07, 3.66, 40.5], [-1.61, 10.35, 40.06], [0.22, 6.52, 39.97], [-0.1, 9.13, 38.96], [-3.95, 7.86, 38.87], [-1.95, 6.86, 38.44], [-2.51, 9.45, 38.16], [-0.63, 7.96, 37.62], [0.69, 6.67, 37.31], [1.57, 4.13, 36.93], [-2.79, 10.54, 36.61], [-0.91, 9.06, 36.08], [-1.48, 6.53, 35.81], [0.52, 5.52, 35.37], [-3.35, 9.35, 35.3], [-3.66, 6.86, 34.21], [-1.82, 8.13, 34.19], [0.17, 7.1, 33.68], [-0.45, 9.67, 33.35], [1.4, 8.3, 32.76], [-2.94, 9.57, 32.69], [-1.94, 7.07, 32.12], [-0.6, 5.71, 31.97], [1.12, 9.54, 31.33], [0.66, 6.82, 31.1], [-3.1, 8.45, 30.95], [-1.52, 9.77, 30.38], [-4.01, 8.34, 48.56], [-2.47, 4.64, 47.99], [-0.51, 3.73, 47.9], [4.7, 8.78, 47.58], [0.8, 4.89, 47.21], [-3.62, 6.05, 46.86], [3.08, 11.21, 46.25], [-1.21, 2.22, 46.08], [0.56, 0.84, 45.58], [-0.01, 3.39, 45.2], [1.95, 12.66, 44.76], [3.79, 8.79, 44.75], [-2.22, 3.75, 43.61], [-0.38, 5.0, 43.6], [-4.08, 6.57, 43.14], [1.03, 1.47, 42.85], [2.91, 10.24, 42.32], [4.23, 8.95, 42.0], [-0.57, 3.84, 41.62], [0.75, 2.56, 41.31], [2.63, 11.33, 40.77], [-3.61, 6.23, 40.5], [-1.61, 5.22, 40.06], [0.22, 1.39, 39.97], [-0.1, 4.0, 38.96], [1.73, 10.42, 38.87], [3.73, 9.42, 38.44], [-2.51, 4.32, 38.16], [-0.63, 2.83, 37.62], [0.69, 1.54, 37.31], [-4.11, 6.7, 36.93], [-2.79, 5.41, 36.61], [-0.91, 3.93, 36.08], [4.18, 9.1, 35.81], [-5.18, 8.08, 35.34], [2.33, 11.91, 35.3], [2.0, 9.4, 34.16], [-1.89, 2.99, 34.14], [0.07, 1.98, 33.71], [-0.46, 4.56, 33.52], [1.36, 3.16, 32.92], [-3.02, 4.44, 32.61], [3.69, 9.67, 31.98], [4.95, 8.29, 31.8], [1.1, 4.36, 31.53], [0.64, 1.67, 31.08], [2.5, 11.16, 30.66], [-1.38, 4.75, 30.58]], "relaxed_positions_A": [[-0.1, 1.95, 7.44], [1.67, 2.85, 7.69], [-1.24, 10.87, 8.61], [-2.86, 10.31, 8.97], [-2.79, 8.52, 9.26], [0.07, 0.73, 9.2], [-1.41, 7.64, 10.13], [-4.19, 7.62, 10.13], [2.35, 3.44, 10.44], [0.03, 6.53, 10.59], [2.86, 6.43, 10.5], [2.77, 4.88, 11.34], [0.13, 2.69, 11.33], [-4.23, 8.62, 11.68], [-1.41, 8.63, 11.67], [-1.45, 12.48, 12.37], [1.39, 4.86, 12.46], [-0.06, 6.42, 12.73], [-2.81, 8.85, 12.76], [-2.85, 10.48, 13.38], [0.0, 2.75, 13.52], [1.48, 3.85, 14.07], [-1.48, 11.54, 14.07], [-2.84, 7.7, 14.07], [0.0, 4.95, 14.62], [2.84, 4.91, 14.78], [2.84, 6.55, 15.38], [0.0, 1.28, 15.41], [1.42, 2.87, 15.74], [-1.42, 10.57, 15.74], [4.26, 6.72, 16.45], [1.42, 6.72, 16.45], [0.0, 5.13, 16.78], [-2.84, 10.4, 16.81], [-2.84, 8.75, 17.42], [0.0, 1.1, 17.57], [-1.48, 7.7, 18.12], [-4.2, 7.7, 18.12], [2.84, 3.85, 18.12], [0.0, 6.59, 18.68], [2.84, 6.64, 18.83], [2.84, 4.99, 19.43], [0.0, 2.56, 19.46], [-4.26, 8.67, 19.79], [-1.42, 8.67, 19.79], [-1.42, 12.52, 20.5], [1.42, 4.82, 20.5], [0.0, 6.41, 20.83], [-2.84, 8.84, 20.86], [-2.84, 10.49, 21.47], [0.0, 2.75, 21.62], [1.48, 3.85, 22.17], [-1.48, 11.54, 22.17], [-2.84, 7.7, 22.17], [0.0, 4.94, 22.76], [2.84, 4.91, 22.86], [2.88, 6.54, 23.46], [-0.01, 1.34, 23.62], [1.43, 2.91, 23.91], [-1.46, 10.58, 23.87], [4.27, 6.76, 24.54], [1.46, 6.76, 24.52], [0.08, 5.07, 24.94], [-2.83, 10.5, 25.02], [-2.83, 8.86, 25.75], [0.03, 1.1, 25.79], [-1.42, 7.72, 26.06], [-4.21, 7.64, 26.13], [2.8, 4.12, 26.18], [0.07, 6.85, 26.79], [2.87, 6.87, 26.99], [2.84, 5.17, 27.57], [-1.65, 12.63, 28.89], [1.53, 5.19, 28.78], [-0.39, 5.96, 28.7], [-0.1, 9.65, 7.44], [1.67, 10.55, 7.69], [-1.24, 3.17, 8.61], [2.82, 10.31, 8.97], [2.89, 8.52, 9.26], [0.07, 8.43, 9.2], [4.26, 7.64, 10.13], [1.49, 7.62, 10.13], [2.35, 11.14, 10.44], [0.03, 14.23, 10.59], [-2.81, 6.43, 10.5], [-2.91, 4.88, 11.34], [0.13, 10.38, 11.33], [1.45, 8.62, 11.68], [4.27, 8.63, 11.67], [-1.45, 4.78, 12.37], [1.39, 12.55, 12.46], [-0.06, 14.11, 12.73], [2.87, 8.85, 12.76], [2.83, 10.48, 13.38], [0.0, 10.44, 13.52], [1.48, 11.54, 14.07], [-1.48, 3.85, 14.07], [2.84, 7.7, 14.07], [0.0, 12.64, 14.62], [-2.84, 4.91, 14.78], [-2.84, 6.55, 15.38], [0.0, 8.98, 15.41], [1.42, 10.57, 15.74], [-1.42, 2.87, 15.74], [-1.42, 6.72, 16.45], [-4.26, 6.72, 16.45], [0.0, 12.83, 16.78], [2.84, 10.4, 16.81], [2.84, 8.75, 17.42], [0.0, 8.8, 17.57], [4.2, 7.7, 18.12], [1.48, 7.7, 18.12], [-2.84, 3.85, 18.12], [0.0, 14.29, 18.68], [-2.84, 6.64, 18.83], [-2.84, 4.99, 19.43], [0.0, 10.26, 19.46], [1.42, 8.67, 19.79], [4.26, 8.67, 19.79], [-1.42, 4.82, 20.5], [1.42, 12.52, 20.5], [0.0, 14.11, 20.83], [2.84, 8.84, 20.86], [2.84, 10.49, 21.47], [0.0, 10.44, 21.62], [1.48, 11.54, 22.17], [-1.48, 3.85, 22.17], [2.84, 7.7, 22.17], [0.02, 12.63, 22.76], [-2.85, 4.89, 22.86], [-2.84, 6.52, 23.46], [-0.07, 8.98, 23.48], [1.41, 10.48, 23.74], [-1.43, 2.94, 23.92], [-1.44, 6.68, 24.56], [-4.24, 6.73, 24.54], [0.06, 12.72, 24.94], [2.75, 10.48, 24.89], [2.88, 8.93, 25.72], [0.01, 8.88, 25.63], [4.27, 7.67, 26.13], [1.49, 7.76, 26.06], [2.25, 11.88, 25.81], [0.04, 14.33, 26.89], [-2.81, 6.76, 27.04], [-2.83, 4.92, 27.27], [-1.15, 4.49, 27.44], [1.95, 12.14, 28.72], [0.22, 13.55, 29.15], [1.66, 10.95, 48.5], [3.2, 7.24, 47.93], [-0.52, 14.03, 47.83], [-0.98, 11.38, 47.51], [-4.88, 7.5, 47.14], [2.06, 8.65, 46.79], [3.07, 6.12, 46.19], [-1.22, 12.52, 46.01], [0.56, 11.15, 45.51], [-0.01, 13.69, 45.13], [1.95, 7.57, 44.69], [-1.89, 11.39, 44.69], [3.45, 6.35, 43.55], [5.29, 7.61, 43.53], [1.59, 9.18, 43.07], [1.03, 11.77, 42.79], [2.91, 5.15, 42.25], [-1.45, 11.56, 41.94], [-0.57, 14.15, 41.56], [0.75, 12.86, 41.24], [2.63, 6.25, 40.71], [2.06, 8.83, 40.43], [4.06, 7.83, 40.0], [0.22, 11.69, 39.9], [-0.11, 14.3, 38.9], [1.72, 5.34, 38.81], [-1.95, 12.03, 38.38], [3.16, 6.92, 38.09], [-0.64, 13.13, 37.56], [0.68, 11.84, 37.24], [1.56, 9.3, 36.86], [2.88, 8.02, 36.55], [4.76, 6.53, 36.01], [-1.47, 11.69, 35.75], [0.5, 10.68, 35.28], [2.34, 6.82, 35.24], [2.02, 4.33, 34.22], [3.83, 5.61, 34.1], [0.1, 12.3, 33.73], [5.24, 7.17, 33.36], [1.36, 13.43, 32.9], [2.79, 7.05, 32.54], [-1.97, 12.14, 32.05], [-0.74, 10.71, 31.72], [-4.52, 6.83, 31.35], [0.5, 12.02, 30.99], [2.63, 5.72, 30.65], [4.26, 7.28, 30.38], [1.66, 5.82, 48.5], [-2.47, 9.81, 47.93], [-0.52, 8.9, 47.83], [-0.98, 6.25, 47.51], [0.79, 10.06, 47.14], [2.06, 3.52, 46.79], [-2.6, 8.68, 46.19], [-1.22, 7.39, 46.01], [0.56, 6.01, 45.51], [-0.01, 8.56, 45.13], [-3.73, 10.13, 44.69], [-1.89, 6.26, 44.69], [-2.22, 8.92, 43.55], [-0.39, 10.17, 43.53], [1.59, 4.05, 43.07], [1.03, 6.64, 42.79], [-2.77, 7.71, 42.25], [-1.45, 6.43, 41.94], [-0.57, 9.02, 41.56], [0.75, 7.73, 41.24], [-3.05, 8.81, 40.71], [2.06, 3.7, 40.43], [-1.61, 10.4, 40.0], [0.22, 6.56, 39.9], [-0.11, 9.17, 38.9], [-3.95, 7.9, 38.81], [-1.95, 6.9, 38.38], [-2.52, 9.49, 38.09], [-0.64, 8.0, 37.56], [0.68, 6.71, 37.24], [1.56, 4.17, 36.86], [-2.79, 10.58, 36.55], [-0.91, 9.1, 36.01], [-1.47, 6.56, 35.75], [0.52, 5.55, 35.33], [-3.36, 9.39, 35.23], [-3.66, 6.91, 34.19], [-1.82, 8.16, 34.16], [0.16, 7.13, 33.66], [-0.45, 9.7, 33.35], [1.42, 8.31, 32.76], [-2.9, 9.59, 32.65], [-1.94, 7.09, 32.12], [-0.6, 5.72, 31.95], [1.11, 9.55, 31.33], [0.67, 6.81, 31.07], [-3.1, 8.44, 30.95], [-1.51, 9.75, 30.37], [-4.02, 8.38, 48.5], [-2.47, 4.68, 47.93], [-0.52, 3.77, 47.83], [4.69, 8.82, 47.51], [0.79, 4.93, 47.14], [-3.62, 6.09, 46.79], [3.07, 11.25, 46.19], [-1.22, 2.26, 46.01], [0.56, 0.88, 45.51], [-0.01, 3.43, 45.13], [1.95, 12.7, 44.69], [3.79, 8.83, 44.69], [-2.22, 3.79, 43.55], [-0.39, 5.04, 43.53], [-4.08, 6.61, 43.07], [1.03, 1.51, 42.79], [2.91, 10.28, 42.25], [4.23, 8.99, 41.94], [-0.57, 3.89, 41.56], [0.75, 2.6, 41.24], [2.63, 11.38, 40.71], [-3.61, 6.27, 40.43], [-1.61, 5.27, 40.0], [0.22, 1.43, 39.9], [-0.11, 4.04, 38.9], [1.72, 10.47, 38.81], [3.72, 9.46, 38.38], [-2.52, 4.36, 38.09], [-0.64, 2.87, 37.56], [0.68, 1.58, 37.24], [-4.11, 6.74, 36.86], [-2.79, 5.45, 36.55], [-0.91, 3.97, 36.01], [4.19, 9.13, 35.74], [-5.18, 8.12, 35.3], [2.33, 11.95, 35.23], [2.01, 9.44, 34.13], [-1.88, 3.02, 34.11], [0.08, 2.02, 33.69], [-0.47, 4.59, 33.5], [1.38, 3.17, 32.92], [-3.01, 4.43, 32.59], [3.69, 9.68, 31.96], [4.94, 8.29, 31.79], [1.1, 4.35, 31.51], [0.66, 1.65, 31.07], [2.49, 11.16, 30.67], [-1.4, 4.77, 30.56]], "largest_force_eV_per_A": 0.021}, "notes_on_the_results": {"warnings": ["The joined cell has rearranged, moving an atom of O in Bi₂Al₄O₉ by 1.2 Å, and another search could end elsewhere."]}, "run_times": ["structure search with the learned potential PET-MAD and D3 (294 atoms): 845 s on 16 vCPUs (AMD EPYC).", "r²SCAN+rVV10 potentials and edges of a bulk crystal in our DFT code (30 atoms): 7 s on 16 vCPUs (AMD EPYC).", "HSE06 band edges of a bulk crystal in our DFT code (30 atoms): 16 s on 60 vCPUs (AMD EPYC).", "r²SCAN+rVV10 potentials and edges of a bulk crystal in our DFT code (12 atoms): 8 s on 16 vCPUs (AMD EPYC).", "HSE06 band edges of a bulk crystal in our DFT code (12 atoms): 42 s on 16 vCPUs (AMD EPYC).", "r²SCAN+rVV10 relaxation of a slab in our DFT code, 3 runs (144 to 294 atoms): 637 to 6,472 s each on 16 vCPUs (Intel Xeon).", "r²SCAN+rVV10 single point of a slab in our DFT code, 2 runs (144 to 294 atoms): 210 to 1,269 s each on 16 vCPUs (AMD EPYC).", "r²SCAN+rVV10 relaxation of a slab in our DFT code (150 atoms): 87 s on 16 vCPUs (AMD EPYC).", "r²SCAN+rVV10 single point of a slab in our DFT code (150 atoms): 61 s on 16 vCPUs (AMD EPYC)."]}